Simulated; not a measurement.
{"material": "Pm-3m ZrRu(110) on Pm-3m CsHgF₃(110)", "family": "metals on semiconductors and insulators", "design": {"substrate": "CsHgF3", "film": "ZrRu", "fit": 1}, "method": "One abrupt interface between two stoichiometric slabs in vacuum, at 0 K, with the film strained to the substrate. Indices are on the axes of each space group's standard setting. Each crystal was relaxed beforehand in r²SCAN+rVV10 in VASP. The learned potential PET-MAD ranked its faces and endings, and with D3 chose the arrangement, and but for magnetic metals and some other magnets set the film's thinning and inner displacements and each slab's far face, which DFT holds as they are. r²SCAN+rVV10 in our DFT code (PAW, 480 eV, dipole correction) relaxed up to 6 Å on each side of the interface, and the same atoms of each slab alone, for up to three pairs of endings. The values are those of the pair with the highest work of separation less the cost of its two cuts, which is the potential's less what the bare slabs gain in DFT. Band edges are those of the unstrained bulk crystals in HSE06, plus any spin–orbit shift from r²SCAN in VASP, lined up by the atoms' potentials in each slab's middle, and followed to the interface along any field there.", "check_against_measurements": {"summary": "The barriers were compared with published measurements on 249 pairs, whatever face was measured and with a pair's two barriers related by its measured gap, and were 0.45 eV off for electrons and 0.53 for holes (root mean square), with the largest misses on wide gaps. Their differences between two substrates under one metal beat predicting none, though for electrons only narrowly without the gaps of over 5 eV, but those between two metals on one substrate didn't: they were 0.44 eV off against 0.38, though 70% of those measured at 0.2 eV or more had the right sign. The works were compared with those of 62 pairs, mostly from liquid drops on ceramics or glass and then raised by 28% (the median by which the solid metals' calculated surface energies exceed their liquids' measured surface tensions), and were 0.76 J/m² too high on average, most of all on nitrides, SiC and diamond, and their differences were worse than predicting none (1.04 against 0.54 J/m²). The dipole is unchecked. Where two metals' barriers were calculated to differ by 0.65 eV or more, the measured difference was typically a third of that, so a ranking of metals is the calculation's, and may not hold in real contacts. The 25 electron barriers that were calculated at 0.6 eV or less, with 1.5 eV or more for holes, were 0.5 eV too low on average. About a fifth of the library was added after this comparison: most of its magnets, ordered alloys and semimetals, every crystal of over 24 atoms, and those with Pr, Nd or a noble gas. Eleven electron barriers with those metals, seven of them Cr's, were then 0.77 eV off, or 0.43 without Cr on BN, which was 2.2 eV too low. Three more were stopped unfinished.", "properties": {"electron barrier": {"bar": "missed, with an error in a change of substrate of 0.63 eV, against a bar of 0.40 and 1.31 for predicting no change", "least_change_taken_as_resolved": "0.65 eV"}, "hole barrier": {"bar": "missed, with an error in a change of substrate of 0.80 eV, against a bar of 0.40 and 1.71 for predicting no change", "least_change_taken_as_resolved": "0.8 eV"}}, "failed": {"a barrier's change between two metals on one substrate": "an error of 0.44 eV, against a bar of 0.40 and 0.38 for predicting no change", "work of separation": "an error in a change of 1.04 J/m², against a bar of 0.45 and 0.54 for predicting no change"}}, "known_limit": "Against measurements of liquid metals on crystals with a gap, this method's works of separation did worse than predicting no change. They are those of ideal, clean faces, and can be many times the measured ones, above all on diamond, SiC and nitrides.", "warnings": ["Nothing tests how far the two crystals would react in time, or whether this interface could be grown. Other faces, endings or oxygen contents can give very different values."], "caution": "Some of these results are doubtful; see the notes after them.", "substrate": {"formula": "CsHgF3", "space_group": "Pm-3m", "lattice_lengths_A": [4.573, 4.573, 4.573], "face": "(110)", "cells_in_the_ending": 1, "outer_planes_before_relaxing": "F, CsHgF at 1.6 Å (the cut goes through a plane of F₂, and leaves it partly filled, with F)", "on_the_relaxed_bare_face": "each element's outermost atom lies at a depth of 0.0 Å for F, 1.2 Å for Hg and 1.3 Å for Cs", "hse06_gap_eV": 2.33, "r2scan_rvv10_gap_without_spin_orbit_coupling_eV": 1.19, "spin_orbit_coupling_included": true, "bare_ionisation_energy_eV": 7.56, "bare_electron_affinity_eV": 5.23}, "film": {"formula": "ZrRu", "space_group": "Pm-3m", "lattice_lengths_A": [3.254, 3.254, 3.254], "face": "(110)", "cells_in_the_ending": 1, "outer_planes_before_relaxing": "ZrRu, ZrRu at 2.3 Å", "on_the_relaxed_bare_face": "each element's outermost atom lies at a depth of 0.0 Å for Zr and 0.2 Å for Ru", "note": "The lattice lengths are the unstrained crystal's, and the bare levels the strained film's.", "bare_work_function_eV": 4.32}, "fit": "2 cells of ZrRu(110) on 1 of CsHgF₃(110), with [1-10] along [001], in 29.6 Å² and 55 atoms; the film is strained by −0.6% and −0.6% in the plane and +0.7% along its normal", "values": {"electron_barrier_eV": -0.08, "hole_barrier_eV": 2.41, "work_of_separation_J_per_m2": 3.25, "shortest_distance_across_A": 2.04, "interface_dipole_eV": -0.83}, "standard_errors": {"electron_barrier_eV": 0.2, "hole_barrier_eV": 0.2, "interface_dipole_eV": 0.2}, "definitions": {"electron_barrier_eV": "The substrate's conduction edge less the Fermi level.", "hole_barrier_eV": "The Fermi level less the substrate's valence edge.", "work_of_separation_J_per_m2": "The energy to part the interface into two relaxed slabs, with the film still strained.", "shortest_distance_across_A": "The shortest distance between an atom of the substrate and one of the film.", "interface_dipole_eV": "How far joining raises the film's levels against the substrate's, from where a common vacuum level puts them.", "standard_errors": "Rough allowances for tied endings, a field in a slab, charge in r²SCAN's bands or a semimetal's gap on the k-mesh. They aren't statistical, and leave out the method's own error."}, "search": ["the learned potential PET-MAD, with D3's dispersion, relaxed 32 placings, and has a work of separation of 3.35 J/m² for this one", "CsHgF₃ ends, before relaxing and in one cell of its face, in F, CsHgF at 1.6 Å (the cut goes through a plane of F₂, and leaves it partly filled, with F)", "ZrRu ends, before relaxing and in one cell of its face, in ZrRu, ZrRu at 2.3 Å"], "other_endings": [], "bonding": "shortest distance across 2.04 Å (Zr–F, the film's atom first); contacts within 1.17 times their covalent radii and 0.7 Å of both atoms' shortest: Zr–F 10.1 per nm² at 2.04–2.30 Å, Ru–F 3.4 per nm² at 2.22 Å, Ru–Hg 3.4 per nm² at 2.65 Å", "structure": {"cell_A": [[4.573, 0.0, 0.0], [0.0, 6.467, 0.0], [0.0, 0.0, 48.0]], "symbols": "F Cs Hg F F F Cs Hg F F F Cs Hg F F F Cs Hg F F F Cs Hg F F F Cs Hg F F F Cs Hg F F Zr Ru Zr Ru Zr Ru Zr Ru Zr Ru Zr Ru Zr Ru Zr Ru Zr Ru Zr Ru", "substrate_atoms": 35, "positions_from_the_learned_potential_A": [[2.28, 4.93, 7.28], [4.57, 6.31, 8.57], [2.29, 3.24, 8.51], [0.0, 2.89, 8.6], [2.29, 1.61, 9.92], [2.28, 4.86, 10.3], [0.0, 3.27, 11.76], [2.29, 0.06, 11.76], [0.0, 0.11, 11.76], [2.29, 4.85, 13.37], [2.29, 1.62, 13.37], [0.0, 0.0, 14.99], [2.29, 3.23, 14.99], [0.0, 3.23, 14.99], [2.29, 1.62, 16.61], [2.29, 4.85, 16.61], [0.0, 3.23, 18.22], [2.29, 0.0, 18.22], [0.0, 0.0, 18.22], [2.29, 4.85, 19.84], [2.29, 1.62, 19.84], [0.0, 0.0, 21.46], [2.29, 3.23, 21.46], [0.0, 3.23, 21.46], [2.29, 1.62, 23.07], [2.29, 4.85, 23.07], [0.01, 3.29, 24.61], [2.29, 0.06, 24.68], [0.01, 0.23, 24.67], [2.3, 4.87, 26.14], [2.26, 1.48, 26.85], [0.02, 6.03, 27.49], [2.14, 2.05, 29.01], [4.41, 3.7, 29.1], [2.91, 5.62, 30.03], [3.83, 0.63, 40.72], [1.54, 2.25, 40.46], [1.55, 0.63, 38.38], [3.83, 2.25, 38.36], [3.84, 0.63, 36.03], [1.55, 2.25, 36.03], [1.54, 0.63, 33.74], [3.83, 2.24, 33.71], [3.83, 0.61, 31.39], [1.45, 2.2, 31.57], [3.83, 3.86, 40.72], [1.54, 5.48, 40.46], [1.55, 3.86, 38.38], [3.83, 5.48, 38.36], [3.84, 3.86, 36.03], [1.55, 5.48, 36.03], [1.55, 3.86, 33.66], [3.82, 5.49, 33.69], [3.92, 3.84, 31.05], [1.39, 5.49, 31.64]], "relaxed_positions_A": [[2.28, 4.93, 7.28], [4.57, 6.31, 8.57], [2.29, 3.24, 8.51], [0.0, 2.89, 8.6], [2.29, 1.61, 9.92], [2.28, 4.86, 10.3], [0.0, 3.27, 11.76], [2.29, 0.06, 11.76], [0.0, 0.11, 11.76], [2.29, 4.85, 13.37], [2.29, 1.62, 13.37], [0.0, 0.0, 14.99], [2.29, 3.23, 14.99], [0.0, 3.23, 14.99], [2.29, 1.62, 16.61], [2.29, 4.85, 16.61], [0.0, 3.23, 18.22], [2.29, 0.0, 18.22], [0.0, 0.0, 18.22], [2.29, 4.85, 19.84], [2.29, 1.62, 19.84], [0.0, 0.0, 21.46], [2.29, 3.23, 21.46], [0.0, 3.23, 21.46], [2.29, 1.62, 23.07], [2.29, 4.85, 23.07], [-0.0, 3.28, 24.62], [2.28, 0.08, 24.69], [-0.01, 0.21, 24.6], [2.29, 4.85, 26.1], [2.24, 1.49, 26.73], [0.01, 6.03, 27.47], [2.08, 2.05, 28.95], [4.31, 3.68, 29.03], [2.91, 5.63, 30.0], [3.87, 0.62, 40.68], [1.59, 2.23, 40.42], [1.59, 0.62, 38.34], [3.87, 2.23, 38.32], [3.88, 0.62, 35.99], [1.59, 2.23, 35.99], [1.58, 0.62, 33.7], [3.87, 2.24, 33.69], [3.85, 0.6, 31.36], [1.47, 2.19, 31.52], [3.87, 3.85, 40.68], [1.59, 5.47, 40.42], [1.59, 3.85, 38.34], [3.87, 5.46, 38.32], [3.88, 3.85, 35.99], [1.59, 5.47, 35.99], [1.59, 3.86, 33.63], [3.86, 5.47, 33.7], [3.93, 3.84, 31.03], [1.37, 5.49, 31.59]], "largest_force_eV_per_A": 0.025}, "notes_on_the_results": {"warnings": ["CsHgF₃'s bare levels, and so the dipole, are those of its partly filled plane, and may be far from a real surface's. So may the line-up, where the crystals hardly bond.", "The Fermi level has reached r²SCAN's own conduction band, whose carriers hold it back, so the barriers are less sure. The edges are read just behind the relaxed atoms.", "A negative barrier's size isn't reliable, since the edges were corrected after the charge had settled, and the k-mesh misses the band's extremum. It means that there is little or no barrier, and that the other is about the gap.", "The joined cell has rearranged, moving an atom of Hg in CsHgF₃ by 1.6 Å, and another search could end elsewhere.", "The crystals have begun to react or mix, and the values include that. These atoms have lost at least half of their shortest bonds to their own crystal, and are bonded to the other: 1 F of CsHgF₃ (from Hg to Zr)."]}, "run_times": ["structure search with the learned potential PET-MAD and D3 (55 atoms): 193 s on 16 vCPUs (AMD EPYC).", "r²SCAN+rVV10 potentials and edges of a bulk crystal in our DFT code (5 atoms): 5 s on 16 vCPUs (AMD EPYC).", "HSE06 band edges of a bulk crystal in our DFT code (5 atoms): 5 s on 16 vCPUs (AMD EPYC).", "r²SCAN+rVV10 relaxation of a slab in our DFT code, 3 runs (20 to 55 atoms): 33 to 126 s each on 16 vCPUs (AMD EPYC, Intel Xeon).", "r²SCAN+rVV10 single point of a slab in our DFT code, 3 runs (20 to 55 atoms): 12 to 94 s each on 16 vCPUs (AMD EPYC)."]}